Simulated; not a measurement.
{"series": "Adsorption of XeF2 on hydroxylated (0001) faces of semiconductors", "what_changes": "the compound", "about": "These values are gathered from the members' own records, and the series may have further members that aren't given here. A pair of members is compared in the methods that have both. The methods disagree on it if two put it in opposite orders, each by more than any stated margin, and it's otherwise too close to tell if one is within that margin. Signs are counted likewise. A percentage is null where the mean size is within the margin. Agreement between methods doesn't show that they're right.", "quantities": [{"quantity": "adsorption energy, in eV", "methods_and_checks": ["Plane-wave PAW DFT, with one adsorbate in a periodic slab's cell. A learned potential proposed the poses, r²SCAN+rVV10 relaxed the best, and the other functionals took its lowest structure, which they relaxed again on metals and left as it was elsewhere, so another form may be lower in them. Each value is for the lowest structure found in which the adsorbate stays whole, counted from the clean slab and the free adsorbate, and is negative for binding. A member that reacted in every start, or in effect in its lowest structure, is missing. Reactions weren't searched for and no barrier was calculated, so a member with no remark on a lower product may be only metastable too. Members can also differ in their cell, as each one's coverage shows, and unlike surfaces in their slab's thickness and in how fully they're ended."], "members": [{"member": "4H-SiC(0001), with one OH on each top Si atom", "note": "1.0 per nm²; hydrogen-bonded; its class is unchecked against measurements", "r²SCAN+rVV10": -0.34, "rev-vdW-DF2": -0.26, "RPBE-D3": -0.23, "HSE06-D3": -0.32, "ωB97M-V": -0.35}, {"member": "GaN(0001), with OH on three in four of the top Ga atoms and H₂O on the rest", "note": "1.0 per nm²; hydrogen-bonded; counted from a metastable form of the clean slab; the search also met a lower product of a reaction, at -0.83 eV in r²SCAN+rVV10; its class is unchecked against measurements", "r²SCAN+rVV10": -0.45, "rev-vdW-DF2": -0.34, "RPBE-D3": -0.3, "HSE06-D3": -0.41, "ωB97M-V": -0.43}, {"member": "hydroxylated wurtzite ZnO(0001), with 5.6 bridging OH per nm²", "note": "0.9 per nm²; no bond to the surface; the search also met a lower product of a reaction, at -3.04 eV in r²SCAN+rVV10; that product may have a partly filled band, so its energy may depend more than usual on the coverage; its class is unchecked against measurements", "r²SCAN+rVV10": -0.5, "rev-vdW-DF2": -0.38, "RPBE-D3": -0.42, "HSE06-D3": -0.44, "ωB97M-V": -0.43}], "agreement": {"margin": 0.05, "all methods": {"on_each_member's_sign": {"agree": 3, "disagree": 0}, "on_each_pair's_order": {"agree": 2, "disagree": 0, "too_close_to_tell": 1}}, "rev-vdW-DF2 against r²SCAN+rVV10": {"on_each_member's_sign": {"agree": 3, "disagree": 0}, "on_each_pair's_order": {"agree": 2, "disagree": 0, "too_close_to_tell": 1}, "mean_difference": 0.103, "mean_absolute_difference_as_percent_of_the_mean_size": 24.0, "mean_absolute_difference_in_changes_between_members_as_percent_of_their_mean_size": 25.0}, "RPBE-D3 against r²SCAN+rVV10": {"on_each_member's_sign": {"agree": 3, "disagree": 0}, "on_each_pair's_order": {"agree": 2, "disagree": 0, "too_close_to_tell": 1}, "mean_difference": 0.113, "mean_absolute_difference_as_percent_of_the_mean_size": 26.4, "mean_absolute_difference_in_changes_between_members_as_percent_of_their_mean_size": 43.8}, "HSE06-D3 against r²SCAN+rVV10": {"on_each_member's_sign": {"agree": 3, "disagree": 0}, "on_each_pair's_order": {"agree": 2, "disagree": 0, "too_close_to_tell": 1}, "mean_difference": 0.04, "mean_absolute_difference_as_percent_of_the_mean_size": 9.3, "mean_absolute_difference_in_changes_between_members_as_percent_of_their_mean_size": 25.0}, "ωB97M-V against r²SCAN+rVV10": {"on_each_member's_sign": {"agree": 3, "disagree": 0}, "on_each_pair's_order": {"agree": 2, "disagree": 0, "too_close_to_tell": 1}, "mean_difference": 0.0267, "mean_absolute_difference_as_percent_of_the_mean_size": 7.8, "mean_absolute_difference_in_changes_between_members_as_percent_of_their_mean_size": 50.0}}}]}